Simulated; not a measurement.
{"series": "Adsorption of the radicals CH3, NH2, OH and F on hydroxylated monoclinic ZrO₂(001), with 7.5 bridging OH per nm²", "what_changes": "the element", "about": "These values are gathered from the members' own records, and the series may have further members that aren't given here. A pair of members is compared in the methods that have both. The methods disagree on it if two put it in opposite orders, each by more than any stated margin, and it's otherwise too close to tell if one is within that margin. Signs are counted likewise. A percentage is null where the mean size is within the margin. Agreement between methods doesn't show that they're right.", "quantities": [{"quantity": "adsorption energy, in eV", "methods_and_checks": ["Plane-wave PAW DFT, with one adsorbate in a periodic slab's cell. A learned potential proposed the poses, r²SCAN+rVV10 relaxed the best, and the other functionals took its lowest structure, which they relaxed again on metals and left as it was elsewhere, so another form may be lower in them. Each value is for the lowest structure found in which the adsorbate stays whole, counted from the clean slab and the free adsorbate, and is negative for binding. A member that reacted in every start, or in effect in its lowest structure, is missing. Reactions weren't searched for and no barrier was calculated, so a member with no remark on a lower product may be only metastable too. Members can also differ in their cell, as each one's coverage shows, and unlike surfaces in their slab's thickness and in how fully they're ended."], "members": [{"member": "NH2", "note": "0.9 per nm²; N bonded to the surface's Zr at 2.31 Å, hydrogen-bonded; its class is unchecked against measurements", "r²SCAN+rVV10": -1.01, "rev-vdW-DF2": -1.01, "RPBE-D3": -0.83, "HSE06-D3": -0.9, "ωB97M-V": -0.89}, {"member": "OH", "note": "0.9 per nm²; O bonded to the surface's Zr at 2.17 Å, hydrogen-bonded; its class is unchecked against measurements", "r²SCAN+rVV10": -1.43, "rev-vdW-DF2": -1.55, "RPBE-D3": -1.24, "HSE06-D3": -1.16, "ωB97M-V": -1.12}, {"member": "F", "note": "0.9 per nm²; F bonded to the surface's Zr at 2.16 Å, with 1 Zr–O bond of the slab opened; its class is unchecked against measurements", "r²SCAN+rVV10": -2.68, "rev-vdW-DF2": -2.84, "RPBE-D3": -2.46, "HSE06-D3": -2.28, "ωB97M-V": -2.27}], "agreement": {"margin": 0.05, "all methods": {"on_each_member's_sign": {"agree": 3, "disagree": 0}, "on_each_pair's_order": {"agree": 3, "disagree": 0}}, "rev-vdW-DF2 against r²SCAN+rVV10": {"on_each_member's_sign": {"agree": 3, "disagree": 0}, "on_each_pair's_order": {"agree": 3, "disagree": 0}, "mean_difference": -0.0933, "mean_absolute_difference_as_percent_of_the_mean_size": 5.5, "mean_absolute_difference_in_changes_between_members_as_percent_of_their_mean_size": 9.6}, "RPBE-D3 against r²SCAN+rVV10": {"on_each_member's_sign": {"agree": 3, "disagree": 0}, "on_each_pair's_order": {"agree": 3, "disagree": 0}, "mean_difference": 0.197, "mean_absolute_difference_as_percent_of_the_mean_size": 11.5, "mean_absolute_difference_in_changes_between_members_as_percent_of_their_mean_size": 2.4}, "HSE06-D3 against r²SCAN+rVV10": {"on_each_member's_sign": {"agree": 3, "disagree": 0}, "on_each_pair's_order": {"agree": 3, "disagree": 0}, "mean_difference": 0.26, "mean_absolute_difference_as_percent_of_the_mean_size": 15.2, "mean_absolute_difference_in_changes_between_members_as_percent_of_their_mean_size": 17.4}, "ωB97M-V against r²SCAN+rVV10": {"on_each_member's_sign": {"agree": 3, "disagree": 0}, "on_each_pair's_order": {"agree": 3, "disagree": 0}, "mean_difference": 0.28, "mean_absolute_difference_as_percent_of_the_mean_size": 16.4, "mean_absolute_difference_in_changes_between_members_as_percent_of_their_mean_size": 17.4}}}]}